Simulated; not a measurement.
{"title": "Sb (adatom) + Si (top layer) → Sb (top layer) + Si (adatom), on Si(001)-2×1", "sort": "incorporation of an adatom", "process": "epitaxy on Si from the vapour, or its doping, pretreatment or contamination", "equation": "Sb (adatom) + Si (top layer) → Sb (top layer) + Si (adatom)", "surface": "Si(001)-2×1: rows of dimers, eight to a cell. It is clean.", "series": [{"series": "incorporation of an adatom, as the dopant changes (crystal: Si; face: (001)-2×1; cover: none)", "what_changes": "the dopant", "here": "Sb"}, {"series": "incorporation of an adatom, as the crystal changes (dopant: Sb; face: (001)-2×1; cover: none)", "what_changes": "the crystal", "here": "Si"}, {"series": "incorporation of an adatom, as the strain changes (dopant: Sb; crystal: Si; face: (001)-2×1; cover: none)", "what_changes": "the strain", "here": "none"}, {"series": "incorporation of an adatom, as the top layers change (dopant: Sb; crystal: Si; face: (001)-2×1; cover: none)", "what_changes": "the top layers", "here": "the crystal's own"}], "method": {"slab": "The slab has 7 atomic layers, and was built at the bulk's r²SCAN+rVV10 lattice constants. Its lowest two layers are held, as is the underside's ending of H. The top's reconstruction and cover were chosen, and weren't tested against others. For this record DFT relaxed all but the 64 held atoms of the slab's 145 (Si₁₁₂SbH₃₂), in a periodic cell of 15.37 by 15.37 Å at 90° (2.36 nm²) that is 25 Å high.", "dft": "Plane-wave PAW DFT in our DFT code, with a cutoff of 510 eV (around which the plane waves fade out), the single k-point (0.25, 0.25), Gaussian smearing of 0.02 eV and a dipole correction. Structures were converged on r²SCAN+rVV10's own forces, to 0.03 eV/Å unless a doubt says otherwise, by our optimiser, in which a learned potential only chooses the next point. Each energy is then a single point with a search for lower electronic states, magnetic ones included. The values in HSE06-D3(BJ), rev-vdW-DF2 and RPBE are such single points on r²SCAN+rVV10's structures, and not those methods' own minima or saddles. RPBE has no dispersion term, so can put a state that dispersion binds, as it does a large adsorbed molecule, far too high.", "search": "Where a state's sites or forms were searched, that was done with the potential PET-MAD (PET-MAD-S 1.6, learned from r²SCAN without spin), with D3(BJ) added. DFT relaxed the lowest few, and its lowest is given, passing over any that were seen to have split or swapped atoms. A lower form may exist.", "warnings": "The optimiser's points go through the program's interface for dynamics, which can warn of a trajectory's energy whenever the search jumps to an unrelated structure. A real change of electronic state at a given structure shows against its single point, and is then listed as a doubt."}, "known_errors": ["This sort of energy hasn't been checked against measurements.", "On our structures, mostly of non-metals, VASP's single points repeated 133 of r²SCAN+rVV10's barriers to 0.008 eV on average (1% of their mean size), and 159 reaction energies to 0.012 eV (1%). A finer k-mesh moved such values by under 0.01 eV on average (under 1%), and by 0.17 eV at most.", "Energies are electronic ones, extrapolated to no smearing, with no zero-point, thermal or entropy terms and no spin–orbit coupling. They hold for this slab and coverage, and the slab's size wasn't varied for this case."], "values": [{"quantity": "incorporation energy", "definition": "The change in energy as an adatom of Sb and one Si atom of the top layer swap roles, which is negative where that is favoured. Each adatom is in the lowest place that was found near the site, other than those in which it enters the lattice, which can be lower. No path between the two was calculated.", "eV": {"r²SCAN+rVV10": -0.3, "HSE06-D3(BJ)": -0.34, "rev-vdW-DF2": -0.28, "RPBE": -0.1}, "agreement": "The slab's 3 methods with dispersion agree on the sign, and span 0.06 eV, or 20% of r²SCAN+rVV10's value. RPBE, without dispersion, has the same sign as r²SCAN+rVV10."}], "notes": ["HSE06-D3(BJ)'s values are less sure, since the program warned of the state “Sb as an adatom” and the state “Sb in the top layer, and the Si atom that it displaced as an adatom nearby” (dispersion reference change)."], "states": {"about": "All of these are r²SCAN+rVV10's, unless a key names another method. An atom's number is its place in the cell, and a bonded neighbour is any atom within about 1.3 times the sum of the covalent radii, which at a saddle can be a mere contact. Bader's charges are left out where their basins were doubtful, and on a slab with covalent bonds between like atoms, where their signs can mislead. Löwdin's are on another scale, and are too positive by the electrons that their orbitals miss, as their mean shows. Atoms' moments are Hirshfeld's. A slab's gap and edges are those of the whole thin slab at its k-points, surface states and underside included, so they aren't the material's own. Those points omit Γ, so they can overstate even the slab's gap, and serve only to compare states. The dipole is the whole cell's, and is positive where its positive end is on top.", "each": [{"state": "Sb as an adatom", "formula": "Si₁₁₂SbH₃₂", "forms_relaxed_by_dft": 8, "bonded_neighbours_Å": {"Sb145": "Si11 2.57, Si12 2.59", "Si11": "Si27 2.34, Si23 2.34, Si12 2.36, Sb145 2.57"}, "loewdin_charges_e": {"Sb145": 0.16, "Si11": 0.0, "mean of all atoms": 0.04}, "moments_muB": {"cell": 1.0, "Sb145": 0.78}, "gap_eV": {"r²SCAN+rVV10": 0.6, "HSE06-D3(BJ)": 0.98}, "band_edges_from_the_vacuum_eV": {"r²SCAN+rVV10": {"highest_filled": -5.22, "lowest_empty": -4.62}, "HSE06-D3(BJ)": {"highest_filled": -5.38, "lowest_empty": -4.41}}, "dipole_e_Å": -0.18, "positions_Å": "Si11 8.51 7.69 14.89; Si12 10.87 7.69 14.86; Si23 7.78 5.77 13.76; Si27 7.79 9.61 13.76; Sb145 9.70 7.69 17.17"}, {"state": "Sb in the top layer, and the Si atom that it displaced as an adatom nearby", "formula": "Si₁₁₂SbH₃₂", "forms_relaxed_by_dft": 8, "bonded_neighbours_Å": {"Si145": "Si12 2.35, Si8 2.37, Si24 2.42", "Sb11": "Si23 2.59, Si27 2.60, Si12 2.65"}, "loewdin_charges_e": {"Si145": 0.0, "Sb11": 0.12, "mean of all atoms": 0.04}, "moments_muB": {"cell": 1.0, "Si7": 0.56}, "gap_eV": {"r²SCAN+rVV10": 0.61, "HSE06-D3(BJ)": 0.99}, "band_edges_from_the_vacuum_eV": {"r²SCAN+rVV10": {"highest_filled": -5.26, "lowest_empty": -4.65}, "HSE06-D3(BJ)": {"highest_filled": -5.42, "lowest_empty": -4.43}}, "dipole_e_Å": -0.25, "positions_Å": "Si8 10.78 3.97 15.01; Sb11 8.13 7.69 15.43; Si12 10.74 7.49 15.06; Si23 7.72 5.77 13.74; Si24 11.49 5.76 13.55; Si27 7.79 9.69 13.80; Si145 12.08 5.75 15.89"}]}, "run_times": ["relaxations with the learned potential PET-MAD and D3(BJ), 2 runs (145 atoms): 167 to 626 s each on 8 vCPUs (AMD EPYC, Intel Xeon).", "r²SCAN+rVV10 relaxation in our DFT code, with the learned potential PET-MAD choosing the steps, 16 runs (145 atoms): 199 to 1,207 s each on 16 vCPUs (AMD EPYC, Intel Xeon).", "r²SCAN+rVV10 single point in our DFT code, with a search for lower electronic states, 16 runs (145 atoms): 126 to 477 s each on 16 vCPUs (AMD EPYC, Intel Xeon).", "rev-vdW-DF2 single point in our DFT code, with a search for lower electronic states, 2 runs (145 atoms): 126 to 177 s each on 16 vCPUs (AMD EPYC).", "RPBE single point in our DFT code, with a search for lower electronic states, 2 runs (145 atoms): 99 to 133 s each on 16 vCPUs (AMD EPYC).", "HSE06-D3(BJ) single point in our DFT code, with a search for lower electronic states, 2 runs (145 atoms): 18 to 20 s each on one H200."]}